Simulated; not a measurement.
{"series": "Adsorption of the fluoromethanes on hydroxylated bixbyite In₂O₃(111), with 3.4 bridging OH per nm²", "what_changes": "the number of F", "about": "These values are gathered from the members' own records, and the series may have further members that aren't given here. A pair of members is compared in the methods that have both. The methods disagree on it if two put it in opposite orders, each by more than any stated margin, and it's otherwise too close to tell if one is within that margin. Signs are counted likewise. A percentage is null where the mean size is within the margin. Agreement between methods doesn't show that they're right.", "quantities": [{"quantity": "adsorption energy, in eV", "methods_and_checks": ["Plane-wave PAW DFT, with one adsorbate in a periodic slab's cell. A learned potential proposed the poses, r²SCAN+rVV10 relaxed the best, and the other functionals took its lowest structure, which they relaxed again on metals and left as it was elsewhere, so another form may be lower in them. Each value is for the lowest structure found in which the adsorbate stays whole, counted from the clean slab and the free adsorbate, and is negative for binding. A member that reacted in every start, or in effect in its lowest structure, is missing. Reactions weren't searched for and no barrier was calculated, so a member with no remark on a lower product may be only metastable too. Members can also differ in their cell, as each one's coverage shows, and unlike surfaces in their slab's thickness and in how fully they're ended."], "members": [{"member": "CH4", "note": "0.6 per nm²; no bond to the surface; its class is unchecked against measurements", "r²SCAN+rVV10": -0.29, "rev-vdW-DF2": -0.21, "RPBE-D3": -0.26, "HSE06-D3": -0.29, "ωB97M-V": -0.3}, {"member": "CHF3", "note": "0.6 per nm²; no bond to the surface; its class is unchecked against measurements", "r²SCAN+rVV10": -0.51, "rev-vdW-DF2": -0.41, "RPBE-D3": -0.41, "HSE06-D3": -0.47, "ωB97M-V": -0.52}, {"member": "CF4", "note": "0.6 per nm²; no bond to the surface; its class is unchecked against measurements", "r²SCAN+rVV10": -0.35, "rev-vdW-DF2": -0.19, "RPBE-D3": -0.12, "HSE06-D3": -0.23, "ωB97M-V": -0.33}], "agreement": {"margin": 0.05, "all methods": {"on_each_member's_sign": {"agree": 3, "disagree": 0}, "on_each_pair's_order": {"agree": 2, "disagree": 1}}, "rev-vdW-DF2 against r²SCAN+rVV10": {"on_each_member's_sign": {"agree": 3, "disagree": 0}, "on_each_pair's_order": {"agree": 2, "disagree": 0, "too_close_to_tell": 1}, "mean_difference": 0.113, "mean_absolute_difference_as_percent_of_the_mean_size": 29.6, "mean_absolute_difference_in_changes_between_members_as_percent_of_their_mean_size": 36.4}, "RPBE-D3 against r²SCAN+rVV10": {"on_each_member's_sign": {"agree": 3, "disagree": 0}, "on_each_pair's_order": {"agree": 2, "disagree": 1}, "mean_difference": 0.12, "mean_absolute_difference_as_percent_of_the_mean_size": 31.3, "mean_absolute_difference_in_changes_between_members_as_percent_of_their_mean_size": 90.9}, "HSE06-D3 against r²SCAN+rVV10": {"on_each_member's_sign": {"agree": 3, "disagree": 0}, "on_each_pair's_order": {"agree": 2, "disagree": 1}, "mean_difference": 0.0533, "mean_absolute_difference_as_percent_of_the_mean_size": 13.9, "mean_absolute_difference_in_changes_between_members_as_percent_of_their_mean_size": 54.5}, "ωB97M-V against r²SCAN+rVV10": {"on_each_member's_sign": {"agree": 3, "disagree": 0}, "on_each_pair's_order": {"agree": 2, "disagree": 0, "too_close_to_tell": 1}, "mean_difference": 0.0, "mean_absolute_difference_as_percent_of_the_mean_size": 3.5, "mean_absolute_difference_in_changes_between_members_as_percent_of_their_mean_size": 13.6}}}]}